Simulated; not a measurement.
{"material": "P4/mmm CoPt(100) on Ia-3 Dy₂O₃(110)", "family": "metals on semiconductors and insulators", "design": {"substrate": "Dy2O3", "film": "CoPt", "fit": 1}, "method": "One abrupt interface between two stoichiometric slabs in vacuum, at 0 K, with the film strained to the substrate. Indices are on the axes of each space group's standard setting. Each crystal was relaxed beforehand in r²SCAN+rVV10 in VASP. The learned potential PET-MAD ranked its faces and endings, and with D3 chose the arrangement, and but for magnetic metals and some other magnets set the film's thinning and inner displacements and each slab's far face, which DFT holds as they are. r²SCAN+rVV10 in our DFT code (PAW, 480 eV, dipole correction) relaxed up to 6 Å on each side of the interface, and the same atoms of each slab alone, for up to three pairs of endings. The values are those of the pair with the highest work of separation less the cost of its two cuts, which is the potential's less what the bare slabs gain in DFT. Band edges are those of the unstrained bulk crystals in HSE06, plus any spin–orbit shift from r²SCAN in VASP, lined up by the atoms' potentials in each slab's middle, and followed to the interface along any field there.", "check_against_measurements": {"summary": "The barriers were compared with published measurements on 249 pairs, whatever face was measured and with a pair's two barriers related by its measured gap, and were 0.45 eV off for electrons and 0.53 for holes (root mean square), with the largest misses on wide gaps. Their differences between two substrates under one metal beat predicting none, though for electrons only narrowly without the gaps of over 5 eV, but those between two metals on one substrate didn't: they were 0.44 eV off against 0.38, though 70% of those measured at 0.2 eV or more had the right sign. The works were compared with those of 62 pairs, mostly from liquid drops on ceramics or glass and then raised by 28% (the median by which the solid metals' calculated surface energies exceed their liquids' measured surface tensions), and were 0.76 J/m² too high on average, most of all on nitrides, SiC and diamond, and their differences were worse than predicting none (1.04 against 0.54 J/m²). The dipole is unchecked. Where two metals' barriers were calculated to differ by 0.65 eV or more, the measured difference was typically a third of that, so a ranking of metals is the calculation's, and may not hold in real contacts. The 25 electron barriers that were calculated at 0.6 eV or less, with 1.5 eV or more for holes, were 0.5 eV too low on average. About a fifth of the library was added after this comparison: most of its magnets, ordered alloys and semimetals, every crystal of over 24 atoms, and those with Pr, Nd or a noble gas. Eleven electron barriers with those metals, seven of them Cr's, were then 0.77 eV off, or 0.43 without Cr on BN, which was 2.2 eV too low. Three more were stopped unfinished.", "properties": {"electron barrier": {"bar": "missed, with an error in a change of substrate of 0.63 eV, against a bar of 0.40 and 1.31 for predicting no change", "least_change_taken_as_resolved": "0.65 eV"}, "hole barrier": {"bar": "missed, with an error in a change of substrate of 0.80 eV, against a bar of 0.40 and 1.71 for predicting no change", "least_change_taken_as_resolved": "0.8 eV"}}, "failed": {"a barrier's change between two metals on one substrate": "an error of 0.44 eV, against a bar of 0.40 and 0.38 for predicting no change", "work of separation": "an error in a change of 1.04 J/m², against a bar of 0.45 and 0.54 for predicting no change"}}, "known_limit": "Against measurements of liquid metals on crystals with a gap, this method's works of separation did worse than predicting no change. They are those of ideal, clean faces, and can be many times the measured ones, above all on diamond, SiC and nitrides. Where our DFT code holds a lanthanide's 4f shell in the core, it uses pslibrary's PAW files with an added f projector. That projector was set by agreement with VASP, so a repeat in VASP isn't wholly independent.", "warnings": ["The 4f electrons of Dy are held in the core, as for a trivalent atom, by pslibrary's PAW files with an added f projector that was set by agreement with VASP.", "Only those faces of Dy₂O₃ that have small cells were tried, so it may have one of lower energy.", "Nothing tests how far the two crystals would react in time, or whether this interface could be grown. Other faces, endings or oxygen contents can give very different values."], "substrate": {"formula": "Dy2O3", "space_group": "Ia-3", "lattice_lengths_A": [10.57, 10.57, 10.57], "face": "(110)", "cells_in_the_ending": 1, "outer_planes_before_relaxing": "Dy₃O₃, DyO₃ at 0.4 Å, DyO₃ at 1.9 Å, Dy₃O₂ at 2.2 Å", "on_the_relaxed_bare_face": "each element's outermost atom lies at a depth of 0.0 Å for O and 0.0 Å for Dy", "hse06_gap_eV": 5.49, "r2scan_rvv10_gap_without_spin_orbit_coupling_eV": 4.43, "spin_orbit_coupling_included": true, "bare_ionisation_energy_eV": 5.86, "bare_electron_affinity_eV": 0.37}, "film": {"formula": "CoPt", "space_group": "P4/mmm", "lattice_lengths_A": [2.672, 2.672, 3.711], "face": "(100)", "cells_in_the_ending": 1, "outer_planes_before_relaxing": "Co, Pt at 1.3 Å, Co at 2.7 Å", "on_the_relaxed_bare_face": "each element's outermost atom lies at a depth of 0.0 Å for Co and 1.0 Å for Pt", "note": "The lattice lengths are the unstrained crystal's, and the bare levels the strained film's.", "bare_work_function_eV": 4.5}, "fit": "8 cells of CoPt(100) on 1 of Dy₂O₃(110), with [01-1] along [1-1-1], in 79.0 Å² and 180 atoms; the film is strained by +0.7% and −1.1% in the plane and +0.2% along its normal", "values": {"electron_barrier_eV": 1.82, "hole_barrier_eV": 3.68, "work_of_separation_J_per_m2": 1.97, "shortest_distance_across_A": 1.88, "interface_dipole_eV": 2.32}, "standard_errors": {"work_of_separation_J_per_m2": 0.01, "interface_dipole_eV": 0.1, "shortest_distance_across_A": 0.02}, "definitions": {"electron_barrier_eV": "The substrate's conduction edge less the Fermi level.", "hole_barrier_eV": "The Fermi level less the substrate's valence edge.", "work_of_separation_J_per_m2": "The energy to part the interface into two relaxed slabs, with the film still strained.", "shortest_distance_across_A": "The shortest distance between an atom of the substrate and one of the film.", "interface_dipole_eV": "How far joining raises the film's levels against the substrate's, from where a common vacuum level puts them.", "standard_errors": "Rough allowances for tied endings, a field in a slab, charge in r²SCAN's bands or a semimetal's gap on the k-mesh. They aren't statistical, and leave out the method's own error."}, "search": ["the learned potential PET-MAD, with D3's dispersion, relaxed 32 placings of 4 pairs of endings, and has a work of separation of 2.52 J/m² for this one", "Dy₂O₃ ends, before relaxing and in one cell of its face, in Dy₃O₃, DyO₃ at 0.4 Å, DyO₃ at 1.9 Å, Dy₃O₂ at 2.2 Å", "CoPt ends, before relaxing and in one cell of its face, in Co, Pt at 1.3 Å, Co at 2.7 Å", "CoPt's (100) is (110) on the fcc-like axes that are often used for it", "the potential has no spin, and was given Y in place of Dy and Ni in place of Co", "in the search, ferromagnetic CoPt kept its bulk's structure throughout"], "other_endings": ["in the same DFT with Dy₂O₃ ending in DyO₃, Dy₃O₂ at 0.4 Å, O at 0.6 Å, Dy₃O₃ at 2.1 Å, which ranks 0.02 J/m² behind: electron barrier 1.81 eV, hole barrier 3.69 eV, dipole +2.12 eV and work of separation 1.95 J/m², with a bare ionisation energy of 6.06 eV for Dy₂O₃ and Co–O nearest across (its joined cell's furthest atom, of Co, moved 0.45 Å)", "in the same DFT with CoPt ending in Pt, Co at 1.3 Å, Pt at 2.7 Å, which ranks 0.25 J/m² behind: electron barrier 2.20 eV, hole barrier 3.29 eV, dipole +2.14 eV and work of separation 2.02 J/m², with a bare work function of 4.71 eV for CoPt and Pt–O nearest across (its joined cell's furthest atom, of O, moved 0.19 Å)", "another pair of endings ties with the first, in this ranking or in the potential's alone, so its values could have come first"], "bonding": "shortest distance across 1.88 Å (Co–O, the film's atom first); contacts within 1.17 times their covalent radii and 0.7 Å of both atoms' shortest: Co–O 7.6 per nm² at 1.88–2.07 Å, Pt–Dy 5.1 per nm² at 2.99–3.26 Å, Co–Dy 5.1 per nm² at 3.16–3.41 Å", "structure": {"cell_A": [[9.154, 0.0, 0.0], [-3.051, 8.63, 0.0], [0.0, 0.0, 44.8]], "symbols": "O Dy O O Dy Dy O O Dy O Dy O O O Dy Dy O O O Dy O Dy O O Dy Dy O O Dy O Dy O O O Dy Dy O O O Dy O Dy O O Dy Dy O O Dy O Dy O O O Dy Dy O O O Dy O Dy O O Dy Dy O O Dy O Dy O O O Dy Dy O O O Dy O Dy O O Dy Dy O O Dy O Dy O O O Dy Dy O O O Dy Pt Co Pt Co Pt Co Pt Co Pt Co Pt Co Pt Co Pt Co Pt Co Pt Co Pt Co Pt Co Pt Co Pt Co Pt Co Pt Co Pt Co Pt Co Pt Co Pt Co Pt Co Pt Co Pt Co Pt Co Pt Co Pt Co Pt Co Pt Co Pt Co Pt Co Pt Co Pt Co Pt Co Pt Co Pt Co Pt Co Pt Co Pt Co Pt Co Pt Co", "substrate_atoms": 100, "positions_from_the_learned_potential_A": [[0.85, 4.25, 6.92], [4.31, 0.21, 7.11], [3.82, 2.33, 6.98], [6.64, 5.92, 7.14], [1.54, 2.22, 7.29], [4.6, 6.52, 7.32], [2.44, 6.97, 7.18], [-0.66, 1.95, 7.49], [-1.24, 4.16, 7.46], [2.26, 0.02, 7.53], [1.72, 5.34, 8.63], [5.24, 7.82, 8.87], [5.24, 0.81, 8.93], [4.03, 5.22, 8.91], [4.4, 2.99, 9.02], [-1.71, 7.25, 8.94], [6.59, 3.38, 9.17], [2.08, 3.1, 9.21], [-0.47, 5.39, 9.17], [7.47, 1.25, 9.27], [-0.73, 8.53, 10.58], [4.37, 6.62, 10.7], [2.05, 6.43, 10.66], [-0.46, 2.31, 10.85], [-1.51, 4.32, 10.92], [1.52, 8.63, 10.93], [6.58, 6.33, 10.98], [4.05, 2.21, 11.15], [1.73, 2.02, 11.15], [6.84, 0.07, 11.24], [-1.33, 7.41, 12.55], [6.58, 3.23, 12.62], [4.05, 5.57, 12.63], [-0.47, 5.25, 12.71], [1.72, 5.67, 12.79], [7.82, 1.36, 12.79], [2.05, 3.46, 12.86], [0.85, 7.83, 12.94], [0.85, 0.8, 12.95], [4.38, 3.38, 13.03], [3.9, 8.62, 14.33], [7.43, 4.45, 14.41], [-2.32, 6.71, 14.42], [3.78, 1.84, 14.57], [4.58, 6.47, 14.65], [1.53, 2.16, 14.65], [-0.73, 2.48, 14.74], [2.32, 6.24, 14.89], [1.72, 8.49, 14.9], [5.25, 4.32, 14.97], [7.82, 0.94, 16.28], [2.2, 3.51, 16.36], [-0.85, 5.11, 16.37], [1.0, 0.86, 16.45], [-1.72, 7.27, 16.52], [4.38, 2.96, 16.52], [0.47, 7.7, 16.6], [5.11, 7.37, 16.68], [5.63, 1.09, 16.69], [1.33, 5.53, 16.76], [5.38, 4.23, 18.07], [1.33, 2.3, 18.15], [8.16, 2.11, 18.16], [2.58, 6.61, 18.3], [4.58, 0.0, 18.39], [-1.53, 4.32, 18.39], [3.53, 2.02, 18.48], [-2.05, 6.52, 18.62], [4.77, 6.33, 18.63], [0.73, 4.4, 18.71], [4.77, 3.09, 20.02], [0.48, 7.55, 20.13], [1.0, 1.23, 20.09], [5.63, 0.92, 20.21], [7.82, 1.33, 20.23], [1.73, 5.67, 20.26], [5.1, 7.76, 20.38], [6.96, 3.52, 20.42], [3.91, 5.11, 20.45], [-1.73, 7.68, 20.48], [0.86, 4.33, 21.84], [4.39, 0.12, 21.94], [3.8, 2.37, 21.9], [6.81, 6.18, 22.07], [1.53, 2.16, 22.1], [4.56, 6.42, 22.21], [2.33, 6.79, 22.24], [8.44, 1.9, 22.31], [-1.34, 4.18, 22.37], [2.19, 0.02, 22.46], [1.68, 5.27, 23.78], [5.25, 7.73, 23.93], [5.26, 0.8, 23.92], [3.96, 5.14, 23.94], [4.37, 2.95, 23.99], [-1.72, 7.33, 23.94], [6.6, 3.29, 23.97], [2.06, 3.05, 24.04], [-0.51, 5.49, 24.03], [7.45, 1.13, 24.1], [2.98, 7.49, 37.88], [5.26, 1.02, 36.54], [2.98, 7.49, 35.2], [5.26, 1.02, 33.86], [2.98, 7.49, 32.52], [5.26, 1.02, 31.19], [2.98, 7.49, 29.85], [5.26, 1.02, 28.51], [2.98, 7.49, 27.17], [5.26, 1.02, 25.83], [-1.6, 7.49, 37.88], [0.69, 1.02, 36.54], [-1.6, 7.49, 35.2], [0.69, 1.02, 33.86], [-1.6, 7.49, 32.52], [0.69, 1.02, 31.19], [-1.6, 7.49, 29.85], [0.69, 1.02, 28.51], [-1.6, 7.49, 27.17], [0.69, 1.02, 25.83], [1.45, 5.34, 37.88], [0.69, 7.49, 36.54], [1.45, 5.34, 35.2], [0.69, 7.49, 33.86], [1.45, 5.34, 32.52], [0.69, 7.49, 31.19], [1.45, 5.34, 29.85], [0.69, 7.49, 28.51], [1.45, 5.34, 27.17], [0.69, 7.49, 25.83], [4.5, 3.18, 37.88], [3.74, 5.34, 36.54], [4.5, 3.18, 35.2], [3.74, 5.34, 33.86], [4.5, 3.18, 32.52], [3.74, 5.34, 31.19], [4.5, 3.18, 29.85], [3.74, 5.34, 28.51], [4.5, 3.18, 27.17], [3.74, 5.34, 25.83], [6.03, 5.34, 37.88], [5.26, 7.49, 36.54], [6.03, 5.34, 35.2], [5.26, 7.49, 33.86], [6.03, 5.34, 32.52], [5.26, 7.49, 31.19], [6.03, 5.34, 29.85], [5.26, 7.49, 28.51], [6.03, 5.34, 27.17], [5.26, 7.49, 25.83], [-0.08, 3.18, 37.88], [-0.84, 5.34, 36.54], [-0.08, 3.18, 35.2], [-0.84, 5.34, 33.86], [-0.08, 3.18, 32.52], [-0.84, 5.34, 31.19], [-0.08, 3.18, 29.85], [-0.84, 5.34, 28.51], [-0.08, 3.18, 27.17], [-0.84, 5.34, 25.83], [2.98, 1.02, 37.88], [2.21, 3.18, 36.54], [2.98, 1.02, 35.2], [2.21, 3.18, 33.86], [2.98, 1.02, 32.52], [2.21, 3.18, 31.19], [2.98, 1.02, 29.85], [2.21, 3.18, 28.51], [2.98, 1.02, 27.17], [2.21, 3.18, 25.83], [7.55, 1.02, 37.88], [6.79, 3.18, 36.54], [7.55, 1.02, 35.2], [6.79, 3.18, 33.86], [7.55, 1.02, 32.52], [6.79, 3.18, 31.19], [7.55, 1.02, 29.85], [6.79, 3.18, 28.51], [7.55, 1.02, 27.17], [6.79, 3.18, 25.83]], "relaxed_positions_A": [[0.85, 4.25, 6.92], [4.31, 0.21, 7.11], [3.82, 2.33, 6.98], [6.64, 5.92, 7.14], [1.54, 2.22, 7.29], [4.6, 6.52, 7.32], [2.44, 6.97, 7.18], [-0.66, 1.95, 7.49], [-1.24, 4.16, 7.46], [2.26, 0.02, 7.53], [1.72, 5.34, 8.63], [5.24, 7.82, 8.87], [5.24, 0.81, 8.93], [4.03, 5.22, 8.91], [4.4, 2.99, 9.02], [-1.71, 7.25, 8.94], [6.59, 3.38, 9.17], [2.08, 3.1, 9.21], [-0.47, 5.39, 9.17], [7.47, 1.25, 9.27], [-0.73, 8.53, 10.58], [4.37, 6.62, 10.7], [2.05, 6.43, 10.66], [-0.46, 2.31, 10.85], [-1.51, 4.32, 10.92], [1.52, 8.63, 10.93], [6.58, 6.33, 10.98], [4.05, 2.21, 11.15], [1.73, 2.02, 11.15], [6.84, 0.07, 11.24], [-1.33, 7.41, 12.55], [6.58, 3.23, 12.62], [4.05, 5.57, 12.63], [-0.47, 5.25, 12.71], [1.72, 5.67, 12.79], [7.82, 1.36, 12.79], [2.05, 3.46, 12.86], [0.85, 7.83, 12.94], [0.85, 0.8, 12.95], [4.38, 3.38, 13.03], [3.9, 8.62, 14.33], [7.43, 4.45, 14.41], [-2.32, 6.71, 14.42], [3.78, 1.84, 14.57], [4.58, 6.47, 14.65], [1.53, 2.16, 14.65], [-0.73, 2.48, 14.74], [2.32, 6.24, 14.89], [1.72, 8.49, 14.9], [5.25, 4.32, 14.97], [7.82, 0.94, 16.28], [2.2, 3.51, 16.36], [-0.85, 5.11, 16.37], [1.0, 0.86, 16.45], [-1.72, 7.27, 16.52], [4.38, 2.96, 16.52], [0.47, 7.7, 16.6], [5.11, 7.37, 16.68], [5.63, 1.09, 16.69], [1.33, 5.53, 16.76], [5.38, 4.23, 18.07], [1.33, 2.3, 18.15], [8.16, 2.11, 18.16], [2.58, 6.61, 18.3], [4.58, 0.0, 18.39], [-1.53, 4.32, 18.39], [3.53, 2.02, 18.48], [-2.05, 6.52, 18.62], [4.77, 6.33, 18.63], [0.73, 4.4, 18.71], [4.78, 3.09, 20.01], [0.48, 7.55, 20.11], [1.0, 1.24, 20.08], [5.63, 0.92, 20.18], [7.82, 1.35, 20.24], [1.73, 5.68, 20.26], [5.1, 7.76, 20.35], [6.96, 3.52, 20.41], [3.9, 5.11, 20.42], [-1.73, 7.69, 20.49], [0.86, 4.33, 21.83], [4.39, 0.13, 21.9], [3.79, 2.36, 21.86], [6.83, 6.18, 22.05], [1.54, 2.18, 22.09], [4.56, 6.43, 22.18], [2.33, 6.79, 22.21], [8.46, 1.92, 22.31], [-1.33, 4.18, 22.38], [2.2, 0.03, 22.46], [1.7, 5.27, 23.76], [5.28, 7.77, 23.84], [5.28, 0.82, 23.85], [3.97, 5.1, 23.86], [4.36, 2.92, 23.97], [-1.71, 7.34, 23.92], [6.59, 3.28, 23.96], [2.08, 3.08, 24.03], [-0.5, 5.52, 24.04], [7.42, 1.13, 24.08], [2.97, 7.5, 37.83], [5.26, 1.02, 36.49], [2.97, 7.5, 35.16], [5.26, 1.02, 33.82], [2.97, 7.5, 32.48], [5.26, 1.02, 31.14], [2.99, 7.49, 29.81], [5.25, 1.02, 28.47], [3.03, 7.4, 27.09], [5.1, 0.74, 25.85], [-1.6, 7.5, 37.83], [0.68, 1.02, 36.49], [-1.6, 7.5, 35.16], [0.68, 1.02, 33.82], [-1.6, 7.5, 32.48], [0.68, 1.02, 31.14], [-1.61, 7.49, 29.82], [0.66, 1.02, 28.61], [-1.62, 7.48, 27.07], [0.59, 0.99, 26.22], [1.45, 5.34, 37.83], [0.68, 7.5, 36.49], [1.45, 5.34, 35.16], [0.68, 7.5, 33.82], [1.45, 5.34, 32.48], [0.68, 7.5, 31.14], [1.46, 5.32, 29.8], [0.7, 7.48, 28.6], [1.58, 5.22, 27.02], [0.7, 7.4, 26.23], [4.5, 3.18, 37.83], [3.74, 5.34, 36.49], [4.5, 3.18, 35.16], [3.74, 5.34, 33.82], [4.5, 3.18, 32.48], [3.74, 5.34, 31.14], [4.49, 3.18, 29.81], [3.76, 5.31, 28.48], [4.47, 3.17, 27.03], [3.9, 5.41, 25.8], [6.02, 5.34, 37.83], [5.26, 7.5, 36.49], [6.02, 5.34, 35.16], [5.26, 7.5, 33.82], [6.02, 5.34, 32.48], [5.26, 7.5, 31.14], [6.02, 5.33, 29.82], [5.27, 7.52, 28.49], [6.03, 5.36, 27.13], [5.25, 7.52, 25.89], [-0.08, 3.18, 37.83], [-0.84, 5.34, 36.49], [-0.08, 3.18, 35.16], [-0.84, 5.34, 33.82], [-0.08, 3.18, 32.48], [-0.84, 5.34, 31.14], [-0.1, 3.2, 29.82], [-0.81, 5.36, 28.48], [-0.16, 3.18, 27.12], [-0.76, 5.33, 25.95], [2.97, 1.02, 37.83], [2.21, 3.18, 36.49], [2.97, 1.02, 35.16], [2.21, 3.18, 33.82], [2.97, 1.02, 32.48], [2.21, 3.18, 31.14], [2.97, 1.02, 29.82], [2.2, 3.16, 28.49], [2.95, 0.98, 27.09], [2.01, 2.94, 25.91], [7.55, 1.02, 37.83], [6.79, 3.18, 36.49], [7.55, 1.02, 35.16], [6.79, 3.18, 33.82], [7.55, 1.02, 32.48], [6.79, 3.18, 31.14], [7.53, 1.03, 29.81], [6.73, 3.18, 28.47], [7.42, 1.07, 27.06], [6.8, 3.35, 25.88]], "largest_force_eV_per_A": 0.036}, "run_times": ["structure search with the learned potential PET-MAD and D3 (180 atoms): 219 s on 16 vCPUs (AMD EPYC).", "r²SCAN+rVV10 potentials and edges of a bulk crystal in our DFT code (40 atoms): 9 s on 16 vCPUs (AMD EPYC).", "HSE06 band edges of a bulk crystal in our DFT code (40 atoms): 116 s on 60 vCPUs (AMD EPYC).", "r²SCAN+rVV10 relaxation of a slab in our DFT code, 10 runs (80 to 180 atoms): 68 to 4,007 s each on 16 vCPUs (AMD EPYC, Intel Xeon).", "r²SCAN+rVV10 single point of a slab in our DFT code, 3 runs (180 atoms): 1,098 to 1,853 s each on 60 vCPUs (AMD EPYC, Intel Xeon).", "r²SCAN+rVV10 single point of a slab in our DFT code, 4 runs (80 to 100 atoms): 78 to 929 s each on 16 vCPUs (AMD EPYC, Intel Xeon)."]}